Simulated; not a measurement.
{"formula": "Zr3Mn2Si3", "space_group": "Cmcm", "property": "orbital make-up of the electronic states", "method": {"name": "r²SCAN, with Löwdin's projections of the states", "program": "our DFT code", "known_error": "In our tests on 61 crystals, our DFT code and VASP agreed within 0.05 eV on a centre and 1 point on a share nine times in ten, but another choice of orbitals often changes a share by 10 to 60% of itself, and typically moves a centre by 0.1 eV, or by 0.3 for an early metal's d and 0.7 for a metal's p."}, "notes": ["Our DFT code projects the states on free atoms' orbitals, made orthogonal by Löwdin's method, and our own script averages over energy, so counts and shares are approximate.", "A shell's centre is the mean energy of the middle 80% of its filled states, over all its element's atoms, and its marks are the means around their 10% and 90% points. Its count includes its share of the bonds, so a formally empty shell has one too.", "Energies are from the Fermi level, and states are counted down to −12 eV, or −17 for Zr 4d and Si 3p. A shell may have gaps between its marks, so its centre is a mean and needn't be a level. Weight in a distant band can pull a mark far out, and the centre too.", "Densities of states are of both spins, and are converged to about 5%, except beside narrow peaks and in dips. Those at the Fermi level are averaged over about 0.1 eV, so beside a steep edge they take in its tail.", "The rest of the states lies in shells that aren't named, such as most elements' outer s, or in no orbital, as between the atoms. Most metals' empty p shells aren't projected on, so their neighbours' counts and shares take in part of that weight.", "The remaining notes are on the crystal's structure and ground state.", "r²SCAN can give a metal moments that are too large, or that the real one lacks, and can choose the wrong order."], "structure": {"cell": {"a": 3.857, "b": 10.567, "c": 13.079}, "sites": [["Zr", "4c", 0, 0.1375, 0.25], ["Zr", "8f", 0, 0.4295, 0.1149], ["Mn", "8f", 0, 0.2786, 0.5813], ["Si", "4c", 0, 0.8374, 0.25], ["Si", "8f", 0, 0.1005, 0.041]], "relaxed_in": "r²SCAN", "starting_structure": "a guess, made by putting other elements into another crystal's structure, and relaxing or resizing it with learned potentials"}, "values": {"filled_shells": {"Zr 4d": {"electrons_per_atom": 3.2, "centre_eV": -2.21, "lower_mark_eV": -6.1, "upper_mark_eV": -0.5}, "Mn 3d": {"electrons_per_atom": 5.8, "centre_eV": -2.65, "lower_mark_eV": -4.4, "upper_mark_eV": -0.8}, "Si 3p": {"electrons_per_atom": 3.1, "centre_eV": -3.41, "lower_mark_eV": -5.9, "upper_mark_eV": -1.4}}, "states_at_the_fermi_level_per_eV_per_atom": 0.35, "mean_states_per_eV_per_atom_in_ranges_from_the_fermi_level": {"−1.5 to 0 eV": 0.67, "−0.3 to 0 eV": 0.4, "0 to 0.3 eV": 0.56, "0 to 1.5 eV": 0.66}, "shares_at_the_fermi_level_percent": {"Zr 4d": 48, "Mn 3d": 34, "Si 3p": 10, "the rest": 8}, "states_at_the_fermi_level_per_eV_per_atom_of_its_element": {"Zr 4d": 0.45, "Mn 3d": 0.48, "Si 3p": 0.091}}, "ground_state": {"method": "r²SCAN", "program": "our DFT code", "energy_above_hull_meV_per_atom": 44, "magnetic_order": "antiferromagnetic"}, "notes_on_the_results": {"notes": ["Within 1.5 eV of the Fermi level the density of states, per eV and atom and averaged over about 0.1 eV, is highest (1.07) at −1.20 eV. Within 1.5 eV of the Fermi level it is lowest (0.34) at −0.05 eV."]}, "run_times": {"this_property": ["Our DFT code, r²SCAN single point with density of states (32 atoms, 108 k-points, 595-point k-mesh for the density of states, spin-polarised): 5.3 min on 16 vCPUs (AMD EPYC)."]}}